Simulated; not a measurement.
{"material": "amorphous Ge₃₀Te₇₀", "family": "chalcogenide glasses", "design": {"Ge": 30, "As": 0, "Sb": 0, "Si": 0, "Ga": 0, "chalcogens": {"Te": 100}}, "nominal_atomic_percent": {"Ge": 30, "Te": 70.0}, "method": "One small cell of this glass, which a learned potential quenched from the melt. r²SCAN-D3 in the DFT code relaxed the atoms without spin, in a cell whose volume the potential had set, and HSE06 was run on the result. A gap lies between a cell's highest filled and lowest empty levels at Γ. The gap without tail states leaves about four orbitals per hundred atoms out of each band. The formation energy is from the elements' crystals, with no correction. The quench is many orders of magnitude faster than any real melt's, and the glass has no hydrogen or pores, so a deposited film may be denser or lighter. This composition may crystallise or unmix when it is really melted. In tests r²SCAN-D3 lowered the potential's resting cells by 20 to 75 meV/atom, so the potential's structures are approximate.", "check_against_measurements": "None of these values has been checked against measurements.", "atoms_in_the_cell": {"Ge": 24, "Te": 56}, "shows_crystalline_order": false, "formation_energy_ev_per_atom": 0.066, "r2scan_gap_ev": 0.344, "r2scan_gap_without_tail_states_ev": 0.878, "hse06_gap_ev": 0.485, "hse06_gap_without_tail_states_ev": 1.164, "relaxation": {"converged": true, "steps": 17, "energy_change_ev": -2.546, "largest_force_left_ev_per_angstrom": 0.043}, "structure_from_the_learned_potential": {"cubic_cell_side_angstrom": 14.069, "positions_angstrom": {"Ge": [[6.114, 3.298, 8.843], [7.328, 9.42, 4.15], [5.827, 1.139, 11.829], [13.319, 3.184, 1.636], [6.164, 0.888, 8.108], [2.529, 9.292, 10.667], [5.682, 8.333, 8.425], [13.502, 6.917, 7.831], [4.55, 6.194, 11.836], [12.348, 8.989, 2.255], [13.419, 11.377, 12.582], [0.68, 6.448, 3.953], [10.243, 10.57, 5.556], [6.178, 12.316, 0.121], [3.093, 3.804, 2.43], [13.252, 13.873, 9.374], [11.987, 3.54, 8.778], [10.139, 9.398, 1.162], [8.15, 9.109, 7.821], [5.959, 9.439, 11.669], [5.25, 1.995, 4.913], [0.342, 9.094, 0.88], [13.158, 12.725, 2.196], [4.892, 12.282, 4.175]], "Te": [[10.837, 0.605, 3.423], [6.566, 4.342, 4.87], [3.22, 6.997, 9.359], [9.891, 8.12, 9.521], [12.757, 12.887, 6.994], [12.193, 6.729, 3.501], [12.235, 1.228, 5.772], [1.173, 12.491, 10.432], [11.216, 13.503, 10.978], [0.821, 3.669, 3.844], [1.434, 7.501, 6.25], [12.253, 9.182, 8.433], [12.931, 10.667, 4.157], [5.377, 5.273, 7.295], [3.098, 1.978, 6.446], [2.555, 4.371, 13.986], [4.852, 10.678, 9.643], [11.139, 11.709, 0.219], [10.905, 7.624, 13.297], [13.751, 1.018, 0.126], [2.258, 11.923, 4.708], [5.758, 4.818, 13.953], [4.332, 3.048, 10.729], [3.781, 13.885, 8.0], [7.938, 13.953, 1.197], [4.218, 13.47, 12.898], [0.309, 5.92, 10.128], [9.04, 7.968, 5.54], [4.373, 5.756, 3.604], [11.744, 5.112, 10.835], [4.792, 10.861, 1.816], [4.043, 8.565, 13.206], [12.027, 5.099, 6.687], [11.463, 1.565, 12.725], [7.323, 13.839, 10.148], [8.767, 11.625, 7.605], [7.178, 0.44, 5.749], [6.905, 7.149, 10.722], [7.827, 10.835, 12.758], [8.64, 5.815, 13.592], [1.151, 11.58, 0.596], [8.697, 6.204, 2.27], [2.165, 7.771, 2.214], [10.822, 3.22, 2.431], [4.459, 1.566, 2.476], [8.382, 3.968, 9.996], [1.212, 10.472, 8.453], [0.129, 2.196, 9.129], [8.775, 11.508, 3.49], [13.917, 5.118, 14.052], [9.808, 2.153, 8.465], [7.487, 2.114, 13.655], [5.242, 9.941, 5.602], [6.721, 8.216, 1.929], [1.18, 0.042, 3.549], [13.959, 8.685, 12.375]]}}, "structure_relaxed_by_dft": {"cubic_cell_side_angstrom": 14.069, "positions_angstrom": {"Ge": [[5.932, 2.995, 8.79], [7.303, 9.186, 4.161], [5.878, 0.803, 11.634], [13.446, 3.114, 1.721], [6.142, 0.684, 7.856], [2.441, 9.468, 10.752], [5.754, 8.431, 8.218], [13.415, 6.983, 8.043], [4.499, 6.112, 11.725], [12.033, 9.113, 2.312], [13.246, 11.616, 12.724], [0.334, 6.595, 4.175], [10.374, 10.227, 5.437], [6.259, 12.178, 0.135], [3.2, 4.076, 2.394], [13.326, 0.038, 9.392], [11.771, 3.614, 8.672], [9.833, 9.837, 1.226], [8.148, 9.328, 7.924], [6.029, 9.324, 11.672], [5.257, 2.041, 4.801], [0.105, 9.102, 0.969], [13.44, 12.795, 2.298], [4.963, 12.132, 4.045]], "Te": [[11.13, 0.303, 3.669], [6.159, 4.566, 5.171], [2.721, 7.127, 9.412], [9.87, 8.314, 9.639], [13.099, 12.847, 7.114], [11.904, 6.703, 3.348], [12.323, 1.294, 6.056], [1.292, 12.823, 10.441], [11.407, 0.246, 11.109], [0.937, 3.799, 3.799], [1.486, 7.287, 6.572], [12.257, 9.305, 8.605], [12.89, 10.738, 4.219], [4.774, 4.998, 7.56], [3.01, 1.62, 6.211], [2.873, 4.511, 13.914], [4.798, 10.575, 9.69], [11.246, 12.158, 0.626], [10.788, 7.754, 13.276], [0.168, 0.988, 0.459], [2.303, 11.694, 4.43], [5.819, 4.989, 13.815], [4.189, 2.527, 10.638], [3.904, 13.423, 7.463], [7.837, 13.954, 1.178], [4.317, 13.169, 12.82], [0.196, 5.868, 10.288], [8.691, 7.716, 5.814], [4.246, 6.127, 3.654], [11.444, 4.879, 10.9], [4.976, 10.617, 1.75], [4.077, 8.414, 13.138], [11.855, 5.36, 6.767], [12.609, 2.453, 12.436], [7.426, 13.651, 9.814], [9.116, 11.688, 7.37], [7.287, 0.561, 5.487], [6.86, 7.096, 10.572], [7.918, 10.801, 12.716], [9.291, 5.41, 13.9], [1.195, 11.444, 0.586], [8.562, 5.767, 2.435], [1.938, 7.918, 2.553], [11.032, 2.917, 2.74], [4.753, 1.987, 2.294], [8.21, 3.674, 9.769], [1.364, 10.907, 8.453], [0.051, 2.432, 8.688], [8.724, 11.328, 3.502], [13.699, 4.99, 0.005], [9.843, 2.157, 7.763], [7.15, 2.092, 13.568], [5.125, 9.776, 5.431], [6.923, 8.059, 1.837], [1.285, 0.078, 3.913], [13.584, 8.792, 12.502]]}}, "run_times": ["a learned potential's quench at 0.5 K/ps in LAMMPS, 4 melts to a run, 4 runs (400 atoms): 4,807 to 5,590 s each on 4 vCPUs (AMD EPYC).", "a learned potential's quench of 6 small cells in LAMMPS (80 atoms): 298 s on 4 vCPUs (AMD EPYC).", "r²SCAN-D3 relaxation, 6 runs (80 atoms): 121 to 449 s each on 16 vCPUs (AMD EPYC, Intel Xeon).", "r²SCAN-D3 single point, 6 runs (80 atoms): 13 to 29 s each on 16 vCPUs (AMD EPYC, Intel Xeon).", "HSE06 single point, 6 runs (80 atoms): 31 to 78 s each on 16 vCPUs (AMD EPYC, Intel Xeon)."]}